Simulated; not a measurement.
{"reaction": "Al(CH3CH(CH3)O)(CH3)2 + NH2 → Al(CH3C(CH3)O)(CH3)2 + NH3", "what": "Abstraction in the gas: NH2 takes H from C.", "abbreviations": {"CH3CH(CH3)O": "isopropoxide"}, "about": "One reaction of two uncharged molecules in the gas. The first is a precursor for atomic layer or chemical vapour deposition, a fragment of one or the product of its earlier exchanges, and the other a co-reactant, etchant, by-product or radical that it may meet. Such reactions run where doses overlap, and are only analogues of those on a surface. The reaction was listed by rule, so the same pair may react faster in another way, and its molecules may never have been made. Each is taken as a monomer, though some, such as BH3 and many of Al's, dimerise. Formulas show which atoms are joined, and no multiple bonds.", "method": {"program": "PySCF 2.15.1, in Gaussian basis sets with density fitting. Elements beyond Kr have scalar-relativistic core potentials, and lighter ones no relativity.", "search": "The learned potential OrbMol-v2 searched each molecule's shapes, conformers and spins. It sought the path from random guesses with the bonds half made, and by drawing the free molecules together, and followed each saddle down on both sides. Isomers of one complex are taken to interconvert freely.", "structures": "The lowest few forms of each molecule and the lowest path's saddles were relaxed in ωB97X-D3(BJ), in def2-TZVP with def2-SVP on C and H. So were that path's intermediates, and the reactants' complex and the deepest one where the potential binds them by over 34 kJ/mol, in one whole spin. That functional also gave the harmonic vibrations (by finite differences), the dipoles, the Mayer bond orders and the Hirshfeld charges, whose free atoms are spherical, spin-restricted Hartree–Fock ones.", "energies": "Single points on those structures in def2-TZVPD, with no counterpoise correction. ωB97M-V is the main method, and each molecule has the spin that is lowest in it. Open shells are unrestricted, and so is a singlet saddle, pair's complex or molecule with a partly filled d shell, where ωB97X-D3(BJ) finds that lower. Those states were tested for stability only in that functional, from which the others start. The d⁰ molecules of Cr, Ru and Os were tested too, unless a doubt says otherwise, but are taken as open shells only where all four functionals prefer that by 8 kJ/mol or more, since exact exchange favours it. Other singlet molecules are restricted and untested. r²SCAN has no exact exchange, and usually puts barriers too low. Spin–orbit coupling is left out, but for the levels of free O, OH and halogen atoms, which are from separate first-order PBE0 runs in our DFT code.", "CCSD(T)": "On restricted Hartree–Fock orbitals with a frozen core, in def2-TZVPP, plus MP2's change on going to def2-QZVPP. It isn't extrapolated to a complete basis. Transition metals' outer s and p shells, and the d shells of Ga to Br and In to I, are correlated in these valence bases with no counterpoise correction, which overbinds their saddles and complexes (by up to 26 kJ/mol, or 39%, in a few tests in MP2).", "thermal_terms": "Ideal gases at 1 bar, of rigid rotors with unscaled harmonic vibrations, each in one conformer. The entropy of modes under about 100 cm⁻¹ is damped by Grimme's formula. All the methods share these terms.", "rates": "Transition-state theory from the free reactants over each saddle, with Eckart's tunnelling. That is in series with their meeting, as hard spheres 5 Å across, and with the products' parting, by detailed balance with such a meeting (or for a single product, with its falling apart at kT/h). They're forward rates, in the limit of high pressure, with any complex in a steady state. An error of 10 kJ/mol changes one eightfold at 300 °C. The shared entropies' error can be tenfold too, and isn't in the spread."}, "known_errors": ["Against measurements on small molecules, ωB97M-V missed three of our five marks. Its reaction enthalpies are off by 7 kJ/mol on average (8%) in 27 cases with no transition metal, which passed, and by 20 (24%) in 14 with one, which missed. Its 16 rates of abstraction are off threefold on average, which passed. Its 12 other rates are off twentyfold, and their changes between like cases by 106%, which missed. The worst are its only two of transition metals: Ti(NMe2)4 with NH3 is ten million times too slow, for no known reason, and Fe(CO)4 with H2, which changes spin, 20,000 times too fast. Its 20 activation energies are off by 7 kJ/mol (42%), which missed. In that order CCSD(T), which lacks that Ti case, is off by 6%, 16%, elevenfold, eightfold and 21%. Four more cases have no calculated rate. Nearly all the rates are of silanes and germanes, and none is of Mo, W, Ru, Rh or Ir, nor of an exchange between centres, a silylation, an addition to an oxo or a transfer of O.", "In 47 random cases with a rate, most of them small, a separate search from other random starts gave one over ten times higher in 1 (2%), by 300,000 times, and over ten times lower in 2.", "DFT refines only the potential's lowest saddle for a stage, unless that fails. "], "molecules": {"Al(CH3CH(CH3)O)(CH3)2": {"spin": "singlet", "reacting_bonds": ["C–H 1.11 Å, order 0.92"], "charges_e": ["Al +0.61", "C +0.03"], "dipole_D": 0.99, "symmetry_number": 1}, "NH2": {"spin": "doublet", "dipole_D": 1.95, "symmetry_number": 2}, "Al(CH3C(CH3)O)(CH3)2": {"spin": "doublet", "charges_e": ["Al +0.62"], "dipole_D": 0.88, "symmetry_number": 1}, "NH3": {"spin": "singlet", "reacting_bonds": ["N–H 1.01 Å, order 1.00"], "charges_e": ["N -0.33"], "dipole_D": 1.7, "symmetry_number": 3}}, "reaction_enthalpy_at_298_K_kJ_mol": {"ωB97M-V": -61.5, "PW6B95-D3(BJ)": -68.4, "PBE0-D3(BJ)": -67.9, "r²SCAN-D4": -67.2, "CCSD(T)": -56.1, "range": "12.3 kJ/mol, 19% of their mean size", "signs": "agree"}, "of_which_zero_point_kJ_mol": 3.3, "reaction_entropy_at_298_K_J_mol_K": 3.8, "ωB97M-V_reaction_free_energy_at_1_bar_kJ_mol": {"100 °C": -63.0, "200 °C": -63.5, "300 °C": -64.1, "400 °C": -64.6}, "paths": [{"whole_spin": "doublet", "tries": 88, "path": "The lowest found. A lower one may exist.", "stages": [{"no_barrier": "On the potential the free reactants can fall together into the products' complex with no barrier. ωB97X-D3(BJ) single points at 15 places on that approach, from +3 to -181 kJ/mol over those molecules in their lowest spins, show none over 4 kJ/mol, though one between two of them wouldn't show, and that functional and basis tend to bind more than ωB97M-V does."}], "lowest_complexes_found": [{"what": "the products' complex", "enthalpy_over_the_free_reactants_at_298_K_kJ_mol": {"ωB97M-V": -166.7, "PW6B95-D3(BJ)": -171.8, "PBE0-D3(BJ)": -176.2, "r²SCAN-D4": -176.2, "range": "9.5 kJ/mol, 6% of their mean size", "signs": "agree"}, "entropy_at_298_K_J_mol_K": -150.9, "parting": ["C–H 2.47 Å, order 0.08"], "forming": ["N–H 1.02 Å, order 0.93"], "other_bonds_between_the_two": ["Al–N 2.06 Å, order 0.52"], "charge_on_the_first_reactants_atoms_e": -0.14, "spin_on_them": 0.98}, {"what": "the reactants' complex", "enthalpy_over_the_free_reactants_at_298_K_kJ_mol": {"ωB97M-V": -119.5, "PW6B95-D3(BJ)": -124.8, "PBE0-D3(BJ)": -121.5, "r²SCAN-D4": -131.8, "range": "12.3 kJ/mol, 10% of their mean size", "signs": "agree"}, "entropy_at_298_K_J_mol_K": -143.7, "parting": ["C–H 1.11 Å, order 0.93"], "forming": ["N–H 3.19 Å, order 0.00"], "other_bonds_between_the_two": ["Al–N 1.79 Å, order 1.16"], "charge_on_the_first_reactants_atoms_e": 0.21, "spin_on_them": 0.95}]}], "rates": {"no_saddle": "The methods enter only by the reaction's free energy, so their agreement says nothing of the rate's error.", "°C": [100, 200, 300, 400], "log10_rate_constant_cm3_per_molecule_and_s": {"hard spheres": [-9.2, -9.2, -9.1, -9.1]}, "ωB97M-V_log10_chance_per_collision": [0.0, 0.0, 0.0, 0.0], "ωB97M-V_limited_at_300_°C_by": "the reactants' meeting, so this is only a ceiling, and the need to line up can make the real rate far lower"}, "run_times": ["search over shapes, conformers and spins, with the learned potential OrbMol-v2, 4 runs (3 to 20 atoms): 9 to 100 s each on 4 vCPUs (AMD EPYC).", "ωB97X-D3(BJ) relaxations and vibrations, and single points in four functionals, in PySCF, 2 runs (19 to 20 atoms): 726 to 1,784 s each on 8 vCPUs (AMD EPYC).", "ωB97X-D3(BJ) relaxations and vibrations, and single points in four functionals, in PySCF, 2 runs (3 to 4 atoms): 12 to 16 s each on 4 vCPUs (AMD EPYC).", "search for a reaction's path, with the learned potential OrbMol-v2 (23 atoms): 711 s on 16 vCPUs (AMD EPYC).", "ωB97X-D3(BJ) single points along a path, in PySCF (23 atoms): 1,170 s on 8 vCPUs (Intel Xeon).", "ωB97X-D3(BJ) relaxation of a complex, its vibrations, and single points in four functionals, in PySCF, 2 runs (23 atoms): 2,769 to 2,960 s each on 8 vCPUs (AMD EPYC).", "CCSD(T) in a triple-zeta basis, and MP2 in that and a quadruple-zeta one, in PySCF (20 atoms): 2,099 s on 16 vCPUs (Intel Xeon).", "CCSD(T) in a triple-zeta basis, and MP2 in that and a quadruple-zeta one, in PySCF, 2 runs (3 to 4 atoms): 8 to 11 s each on 4 vCPUs (AMD EPYC).", "CCSD(T) in a triple-zeta basis, and MP2 in that and a quadruple-zeta one, in PySCF (19 atoms): 8,367 s on 32 vCPUs (AMD EPYC)."]}